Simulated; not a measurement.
{"series": "Adsorption of the methylaluminium chlorides on hydroxylated bixbyite Y₂O₃(111), with 3.1 bridging OH per nm²", "what_changes": "the number of Cl", "about": "These values are gathered from the members' own records, and the series may have further members that aren't given here. A pair of members is compared in the methods that have both. The methods disagree on it if two put it in opposite orders, each by more than any stated margin, and it's otherwise too close to tell if one is within that margin. Signs are counted likewise. A percentage is null where the mean size is within the margin. Agreement between methods doesn't show that they're right.", "quantities": [{"quantity": "adsorption energy, in eV", "methods_and_checks": ["Plane-wave PAW DFT, with one adsorbate in a periodic slab's cell. A learned potential proposed the poses, r²SCAN+rVV10 relaxed the best, and the other functionals took its lowest structure, which they relaxed again on metals and left as it was elsewhere, so another form may be lower in them. Each value is for the lowest structure found in which the adsorbate stays whole, counted from the clean slab and the free adsorbate, and is negative for binding. A member that reacted in every start, or in effect in its lowest structure, is missing. Reactions weren't searched for and no barrier was calculated, so a member with no remark on a lower product may be only metastable too. Members can also differ in their cell, as each one's coverage shows, and unlike surfaces in their slab's thickness and in how fully they're ended."], "members": [{"member": "AlMe3", "note": "0.5 per nm²; Al bonded to the surface's O at 1.80 Å; counted from the monomer, though its vapour can be largely dimers; its class is unchecked against measurements", "r²SCAN+rVV10": -2.79, "rev-vdW-DF2": -2.38, "RPBE-D3": -2.34, "HSE06-D3": -2.92, "ωB97M-V": -2.79}, {"member": "AlMe2Cl", "note": "0.5 per nm²; Al bonded to the surface's O at 1.77 Å; counted from the monomer, though its vapour can be largely dimers; its class is unchecked against measurements", "r²SCAN+rVV10": -3.38, "rev-vdW-DF2": -2.97, "RPBE-D3": -2.89, "HSE06-D3": -3.55, "ωB97M-V": -3.42}, {"member": "AlCl3", "note": "0.5 per nm²; Al bonded to the surface's O at 1.73 Å, hydrogen-bonded; counted from the monomer, though its vapour can be largely dimers; its class is unchecked against measurements", "r²SCAN+rVV10": -4.12, "rev-vdW-DF2": -3.69, "RPBE-D3": -3.57, "HSE06-D3": -4.35, "ωB97M-V": -4.16}], "agreement": {"margin": 0.05, "all methods": {"on_each_member's_sign": {"agree": 3, "disagree": 0}, "on_each_pair's_order": {"agree": 3, "disagree": 0}}, "rev-vdW-DF2 against r²SCAN+rVV10": {"on_each_member's_sign": {"agree": 3, "disagree": 0}, "on_each_pair's_order": {"agree": 3, "disagree": 0}, "mean_difference": 0.417, "mean_absolute_difference_as_percent_of_the_mean_size": 12.1, "mean_absolute_difference_in_changes_between_members_as_percent_of_their_mean_size": 1.5}, "RPBE-D3 against r²SCAN+rVV10": {"on_each_member's_sign": {"agree": 3, "disagree": 0}, "on_each_pair's_order": {"agree": 3, "disagree": 0}, "mean_difference": 0.497, "mean_absolute_difference_as_percent_of_the_mean_size": 14.5, "mean_absolute_difference_in_changes_between_members_as_percent_of_their_mean_size": 7.5}, "HSE06-D3 against r²SCAN+rVV10": {"on_each_member's_sign": {"agree": 3, "disagree": 0}, "on_each_pair's_order": {"agree": 3, "disagree": 0}, "mean_difference": -0.177, "mean_absolute_difference_as_percent_of_the_mean_size": 5.2, "mean_absolute_difference_in_changes_between_members_as_percent_of_their_mean_size": 7.5}, "ωB97M-V against r²SCAN+rVV10": {"on_each_member's_sign": {"agree": 3, "disagree": 0}, "on_each_pair's_order": {"agree": 3, "disagree": 0}, "mean_difference": -0.0267, "mean_absolute_difference_as_percent_of_the_mean_size": 0.8, "mean_absolute_difference_in_changes_between_members_as_percent_of_their_mean_size": 3.0}}}]}